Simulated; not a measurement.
{"title": "Diffusion of Cl through HfB₂, as an interstitial", "series": ["Cl in conducting borides, oxides and phosphides, between the sites", "Light impurities in HfB₂, between the sites"], "method": "Plane-wave PAW DFT in VASP 6.6.1, in a neutral periodic cell of the ideal crystal, of fixed size, with no spin–orbit coupling. The supercells have no spin, though PBEsol tested the guest's main structures for a moment. The learned potentials PET-OMat-S 1.0 and PET-MAD-S 1.6 proposed structures and shaped the optimiser's steps, and give none of the values. r²SCAN relaxed them with quicker settings: a coarse 2×2×2 k-mesh, a smearing of 0.2 eV, a cutoff of 400 eV, and softer PAW datasets, some with fewer semicore shells. Those also gave the guest's force constants, by central differences with the host held still. Its final energies are single points at 500 eV, with the recommended or harder datasets, on a 5×5×4 mesh in the coarse mesh's density (Harris's energy), extrapolated from a smearing of 0.1 eV to none. For those each structure was given any symmetry that it had within 0.1 Å, and stretched to those datasets' lattice, which was relaxed at 800 eV. r²SCAN+rVV10, PBEsol and RPBE gave single points at those structures on the coarse mesh, stretched to each one's own lattice (for r²SCAN+rVV10 only to first order, by the pressure), and take r²SCAN's correction for the mesh and its force constants. Each relaxed its own gases and elements.", "search": "Between them the potentials found 14 forms and tried 106 paths. r²SCAN's runs on those that could matter numbered 10 for single points, 2 for relaxations and 1 for searches for saddles. Each new saddle that converged was followed down to its ends. Twenty random cases were searched again, harder and from another seed but with the same potentials. They gave no path that was over 0.02 eV (1%) lower. The guest may push out a host atom that stays near, but the crystal has no other defect. In a real film, grain boundaries are often much faster than the lattice.", "definitions": "A migration barrier is the highest saddle of the lowest path found on which the guest can travel without end in those directions, over its lowest form. Directions are on the conventional cell's three axes. The diffusivity is a lone interstitial's, from harmonic transition-state theory for each hop found, summed over the crystal's network of them. It counts only the guest's own vibrations, and leaves out the host's, tunnelling, recrossing, expansion, melting and changes of phase. The theory fails where a barrier is under a few kT, and an error of 0.1 eV is 0.75 decades at 400 °C. The activation energy and D₀ are those of the tangent to ln D against 1/kT. The permeability is the interstitials' steady flux times a film's thickness, with 1 bar of each named gas on one side and no guest on the other. It assumes a dilute solution, surfaces in equilibrium with the gases, and that no compound of the guest forms, so under a reactive gas it's only a coefficient, to be scaled down to the guest's real activity. A relaxation volume is the defect's swelling of the crystal at a fixed shape: the rise in the cell's pressure times its volume, over the bulk modulus for an even scaling of the perfect crystal. A free crystal's can differ much where the crystal is anisotropic or its atoms shift under pressure, and a small one even in sign. The strain energy is roughly what the even swelling would release, and hasn't been taken off.", "known_errors": "We found no sound measurement for this sort of guest and host, so these values are unchecked. In tests, a still finer mesh moved barriers by up to 0.04 eV (3%) in eight cases, harder datasets at 600 eV by up to 0.01 eV (1%) in six, and a self-consistent density by as much in five. The fine mesh's own correction can be 0.2 eV (about 10%), so the path that the coarse one chose may not be quite the lowest. The cell's size wasn't tested. Relaxation volumes come from the coarse mesh, and were up to 12% off for five interstitials, and probably about 20% for copper's vacancy, though one doubtful test gave 50%. A hop that seemed to lie well under the highest had only one single point, which can miss its top.", "host": {"name": "HfB₂", "structure": "AlB₂ type", "space_group": "P6/mmm (191)", "r²SCAN lattice constants, Å": [3.136, 3.136, 3.481], "r²SCAN bulk modulus, under a uniform stretch with no relaxation, GPa": 262, "supercell": "192 sites, about 13 Å or more from their images", "formation energy, eV per atom": {"r²SCAN": -1.09, "r²SCAN+rVV10": -1.11, "PBEsol": -1.08, "RPBE": -0.98}, "r²SCAN mean Bader charges, e": {"Hf": 1.64, "B": -0.82}}, "traps": "In r²SCAN, the B vacancy binds this guest by 6.12 eV. In r²SCAN, the Hf vacancy binds this guest by 7.57 eV. With vacancies in equilibrium, r²SCAN has at most about 10^-25 of the guests as interstitials at 400 °C. So a measured diffusivity would be that much lower, unless the guest moves faster with vacancies, which wasn't calculated. Such traps lower the effective diffusivity, but not the steady permeation by interstitials.", "values": {"migration barrier in all three dimensions, eV": {"static": {"r²SCAN": 1.1, "r²SCAN+rVV10": 1.08, "PBEsol": 0.99, "RPBE": 1.05}, "with zero-point energies": {"r²SCAN": 1.07, "r²SCAN+rVV10": 1.05, "PBEsol": 0.96, "RPBE": 1.02}}, "agreement": "r²SCAN, r²SCAN+rVV10, PBEsol and RPBE put the lowest static barrier from 0.99 to 1.10 eV, a spread of 10% of r²SCAN's value.", "diffusivity in the fastest direction": {"direction, in r²SCAN at 400 °C": "along [0 0 1]", "log₁₀ D, with D in m²/s": {"100 °C": {"r²SCAN": -20.8, "r²SCAN+rVV10": -20.6, "PBEsol": -19.4, "RPBE": -20.2}, "400 °C": {"r²SCAN": -14.3, "r²SCAN+rVV10": -14.1, "PBEsol": -13.5, "RPBE": -13.9}, "800 °C": {"r²SCAN": -11.2, "r²SCAN+rVV10": -11.2, "PBEsol": -10.8, "RPBE": -11.0}}, "activation energy at 400 °C, eV": {"r²SCAN": 1.09, "r²SCAN+rVV10": 1.07, "PBEsol": 0.98, "RPBE": 1.04}, "log₁₀ D₀ at 400 °C, with D₀ in m²/s": {"r²SCAN": -6.1, "r²SCAN+rVV10": -6.1, "PBEsol": -6.2, "RPBE": -6.1}}, "diffusivity in the slowest direction": {"direction, in r²SCAN at 400 °C": "within the (0 0 1) plane", "log₁₀ D, with D in m²/s": {"100 °C": {"r²SCAN": -21.7, "r²SCAN+rVV10": -21.5, "PBEsol": -20.3, "RPBE": -21.1}, "400 °C": {"r²SCAN": -15.1, "r²SCAN+rVV10": -15.0, "PBEsol": -14.4, "RPBE": -14.8}, "800 °C": {"r²SCAN": -12.1, "r²SCAN+rVV10": -12.0, "PBEsol": -11.7, "RPBE": -11.9}}, "activation energy at 400 °C, eV": {"r²SCAN": 1.09, "r²SCAN+rVV10": 1.07, "PBEsol": 0.98, "RPBE": 1.04}, "log₁₀ D₀ at 400 °C, with D₀ in m²/s": {"r²SCAN": -7.0, "r²SCAN+rVV10": -7.0, "PBEsol": -7.1, "RPBE": -7.0}}, "log₁₀ of the permeability in the fastest direction, in atoms m⁻¹ s⁻¹": {"under Cl₂": {"100 °C": {"r²SCAN": -164.1, "r²SCAN+rVV10": -162.3, "PBEsol": -156.5, "RPBE": -161.1}, "400 °C": {"r²SCAN": -83.0, "r²SCAN+rVV10": -82.0, "PBEsol": -78.8, "RPBE": -81.4}, "800 °C": {"r²SCAN": -45.4, "r²SCAN+rVV10": -44.8, "PBEsol": -42.8, "RPBE": -44.4}}, "under HCl and H₂": {"100 °C": {"r²SCAN": -177.4, "r²SCAN+rVV10": -175.5, "PBEsol": -169.3, "RPBE": -173.5}, "400 °C": {"r²SCAN": -90.6, "r²SCAN+rVV10": -89.5, "PBEsol": -86.1, "RPBE": -88.5}, "800 °C": {"r²SCAN": -50.3, "r²SCAN+rVV10": -49.6, "PBEsol": -47.5, "RPBE": -49.0}}}}, "the lowest form, in r²SCAN": {"form": "The guest lies 1.08 Å from the nearest site, which is one of B.", "guest's nearest atoms' distances, Å": {"B": [1.65, 1.65]}, "guest's Bader charge, e": -1.48, "guest's Bader volume, Å³": 13.1, "quanta of the guest's vibrations, meV": [60, 67, 76], "relaxation volume, Å³": 23.9, "strain energy of the fixed cell, eV": 0.25, "atoms around the guest (x y z from it, Å)": "B 0.00 -1.42 -0.84; B 0.00 1.42 -0.84; Hf -1.76 0.00 1.38; Hf 1.76 0.00 1.38; B -1.61 1.95 -0.63; B 1.61 -1.95 -0.63; B 1.61 1.95 -0.63; B -1.61 -1.95 -0.63; Hf -1.58 0.00 -2.39; Hf 1.58 0.00 -2.39; Hf 0.00 2.76 1.17; Hf 0.00 -2.76 1.17; B 0.00 -0.91 2.92; B 0.00 0.91 2.92; B -3.10 -0.91 -0.59; B -3.10 0.91 -0.59; B 3.10 -0.91 -0.59; B 3.10 0.91 -0.59"}, "the highest saddle for travel in all three dimensions, in r²SCAN": {"on a hop in which": "the guest moves 1.14 Å", "form": "The guest lies 1.08 Å from the nearest site, which is one of B.", "guest's nearest atoms' distances, Å": {"B": [1.67, 1.96]}, "guest's Bader charge, e": -1.22, "guest's Bader volume, Å³": 12.7, "quanta of the guest's vibrations across the path, meV": [70, 71], "relaxation volume, Å³": 24.0, "strain energy of the fixed cell, eV": 0.25, "atoms around the guest (x y z from it, Å)": "B 0.00 -0.83 -1.44; B 0.00 1.63 -1.10; Hf -1.88 0.55 0.97; Hf 1.88 0.55 0.97; Hf 0.00 -2.32 0.74; B 1.62 -1.51 -1.15; B -1.62 -1.51 -1.15; B 0.00 -0.45 2.63; B 0.00 1.35 2.52; B -1.58 2.28 -0.97; B 1.58 2.28 -0.97; Hf -1.57 0.43 -2.77; Hf 1.57 0.43 -2.77; B 1.57 -1.35 2.52; B -1.57 -1.35 2.52; Hf 0.00 3.19 0.80; B -3.12 -0.48 -0.99; B 3.12 -0.48 -0.99"}, "path": {"about": "These hops can be repeated without end, with any steps between forms that differ by under 0.35 Å, which are taken to have no barrier and aren't listed. Energies here are r²SCAN's with the quicker settings, which can be 0.1 eV or more off, over form A, which is the lowest. A form with no energy wasn't fully relaxed in DFT, and its shape may be a learned potential's.", "forms": {"A": {"energy, eV": 0.0, "form": "The guest lies 1.08 Å from the nearest site, which is one of B.", "guest's nearest atoms' distances, Å": {"B": [1.65, 1.65]}}, "B": {"energy, eV": 0.12, "form": "The guest lies 1.28 Å from the nearest site, which is one of B.", "guest's nearest atoms' distances, Å": {"B": [1.7], "Hf": [2.2, 2.2, 2.2]}}}, "hops": [{"from": "A", "to": "B", "in which": "the guest moves 1.14 Å", "top, eV": 1.0}, {"from": "B", "to": "A", "in which": "the guest moves 1.14 Å", "top, eV": 1.0}]}, "run_times": ["a perfect crystal, relaxed in r²SCAN in VASP, 4 runs (2 to 12 atoms): 81 to 417 s each on 32 vCPUs (AMD EPYC, Intel Xeon).", "a perfect crystal, relaxed in PBEsol in VASP, 3 runs (2 to 12 atoms): 150 to 209 s each on 32 vCPUs (AMD EPYC, Intel Xeon).", "a perfect crystal, relaxed in RPBE in VASP, 3 runs (2 to 12 atoms): 75 to 324 s each on 32 vCPUs (AMD EPYC, Intel Xeon).", "a perfect crystal, relaxed in r²SCAN+rVV10 in VASP, 3 runs (2 to 12 atoms): 158 to 400 s each on 32 vCPUs (AMD EPYC, Intel Xeon).", "a reference gas, relaxed in r²SCAN in VASP, with its vibrations, 3 runs (2 atoms): 197 to 272 s each on 16 vCPUs (AMD EPYC).", "a reference gas, relaxed in PBEsol in VASP, with its vibrations, 3 runs (2 atoms): 118 to 195 s each on 16 vCPUs (AMD EPYC).", "a reference gas, relaxed in RPBE in VASP, with its vibrations, 3 runs (2 atoms): 90 to 118 s each on 16 vCPUs (AMD EPYC).", "a reference gas, relaxed in r²SCAN+rVV10 in VASP, with its vibrations, 3 runs (2 atoms): 550 to 918 s each on 16 vCPUs (AMD EPYC).", "single points in r²SCAN and r²SCAN+rVV10 in VASP, with Bader charges by critic2, and r²SCAN's levels on the fine mesh, 4 runs (192 to 193 atoms): 2,950 to 5,777 s each on 32 vCPUs (AMD EPYC, Intel Xeon).", "a PBEsol single point in VASP, on the coarse mesh, 4 runs (192 to 193 atoms): 1,445 to 2,238 s each on 16 vCPUs (AMD EPYC, Intel Xeon).", "a RPBE single point in VASP, on the coarse mesh, 4 runs (192 to 193 atoms): 1,881 to 2,257 s each on 16 vCPUs (AMD EPYC, Intel Xeon).", "a search for forms and paths with the learned potential PET-OMat-S 1.0, which only proposes structures (193 atoms): 2,718 s on 8 vCPUs (AMD EPYC).", "a search for forms and paths with the learned potential PET-MAD-S 1.6, which only proposes structures (193 atoms): 4,688 s on 8 vCPUs (AMD EPYC).", "the choice of the next runs, with any further paths from the learned potential PET-OMat-S 1.0, 3 runs: 2 to 3 s each on 4 vCPUs (AMD EPYC, Intel Xeon).", "a r²SCAN single point in VASP, to screen a proposed structure, 10 runs (193 atoms): 1,358 to 4,133 s each on 16 vCPUs (AMD EPYC, Intel Xeon).", "a r²SCAN relaxation in VASP, with the guest's force constants, 2 runs (193 atoms): 2,952 to 3,930 s each on 32 vCPUs (AMD EPYC, Intel Xeon).", "a r²SCAN search for a saddle in VASP, with the guest's force constants and a descent to its ends (193 atoms): 4,736 s on 32 vCPUs (Intel Xeon).", "PBEsol single points in VASP, with and without spin, 2 runs (193 atoms): 2,971 to 3,478 s each on 16 vCPUs (AMD EPYC)."]}